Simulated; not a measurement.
{"series": "Thermal ALD on Ir(100) with O2 and then H2", "what_changes": "the metal's precursor", "about": "These values are gathered from the members' own records, and the series may have further members that aren't given here. A pair of members is compared in the methods that have both. The methods disagree on it if two put it in opposite orders, each by more than any stated margin, and it's otherwise too close to tell if one is within that margin. Signs are counted likewise. A percentage is null where the mean size is within the margin. Agreement between methods doesn't show that they're right.", "quantities": [{"quantity": "the lowest temperature at which the film grows, limited or not, in K", "methods_and_checks": ["Our own mean-field simulations of thermal ALD on one face of the film, every 25 °C from 50 to 650 °C, with rate constants from plane-wave DFT: rev-vdW-DF2's structures and vibrations, and each functional's single points. Doses are 10 Pa of the precursor for 2 s and 100 Pa of each co-reactant for 10 s. optB88-vdW is close kin to rev-vdW-DF2, and RPBE has no dispersion, which can give a molecule a false barrier to landing. The model has only the film's own surface and buries free carbon only where a quantity says so, so it can miss the decomposition that ends a real window. It assumes that by-products never return, so that an uphill cycle can run, that a dose of Si or B limits itself, and that just one layer of a compound film can react in a cycle, and mixes freely. It also assumes that H and a co-reactant's own species don't crowd the precursor's, though in DFT's layers they do. Many windows rest on that, so a note gives rev-vdW-DF2's value with shared crowding where it differs. Each cycle has its own list of steps, whose choice can change a carbon-bearing precursor's growth hundreds of times, and decide whether there is any. A full layer can jam, since a step's products need their whole size in it, which can give a false lack of growth. Growth can be very sensitive to those sizes: making one residue 7% smaller cut one cycle's a hundredfold, and giving fragments that differ only in H their own sizes, in place of one, moved some onsets by over 200 K, in several functionals alike. Growth counts as the film's where it's near its composition, the precursor doesn't go on depositing with its residues, and no one foreign solid stays favoured, with over one atom a nm² of its foreign elements on the face, through all the doses (in unlimited growth, the precursor's) of the last cycle, or of most of the last ones where they swing. One usually is after some dose, so a real film may be impure. Growth doesn't count as self-limited where a longer dose of the precursor, or of a co-reactant with Al or Zn, was found to raise the deposit steeply, to several layers. All four functionals put every checked deposition from a halide, a carbonyl or RuO4 too far uphill, by about half of its enthalpy's mean size, so a lack of growth, or etching, may be false even where they agree. This model missed our pass mark against published processes (70% of each outcome right, and temperatures within 50 K, better than guessing their median and 75% in order). So did an earlier version, whose cases guided its changes. It ran at its own doses, on flat faces, and is fitted to no case, but wasn't built blind to any. Growth counted, self-limited or not, at any temperature that the paper tried, unless one foreign solid stayed favoured. The figures are rev-vdW-DF2's. Its new cases are too few for a pass. Of 6 processes that grew the metal, it grew it in 3, but all of those are just old cases with one more dose. In 6 that grew an oxide or a nitride, it grew no metal, but nothing else either. For 7 precursors, its temperatures of decomposition were a mean 219 K from the published ones (42% of the absolute temperature; +162 K with its sign), or 120 K (23%; +40 K) if their carbon can become graphite, against 85 K for guessing their median. Many of the published ones are only upper bounds, and one is disputed. On the old cases, which are no test of the changes, it grew the metal in 19 of the 24 that did (RPBE in 4, and rev-vdW-DF2 in 2 if every adsorbate crowds every other), and wrongly in 3 of the 11 that didn't. It was off by 78 K (16%; +58 K) in 18 lowest reported temperatures of growth, against 47 K for guessing, and by 267 K (50%; +255 K) in 8 of decomposition, or 126 K (24%; +37 K) with graphite, against 86 K. Temperatures outside 50 to 650 °C count as those ends, and without graphite 9 of the 15 precursors didn't decompose below 650 °C. Most of the processes that grew the metal burn the ligands of Ru, Rh or Ir, and none confirms the model's growth from a chloride, or of a silicide or an aluminide. The model also missed our pass mark on published processes for Co, Cu, Ni, Pt, W and four nitrides, with no silicide or aluminide among them. They were listed beforehand, but the model was then changed after runs on closely related cycles, and a few weren't calculated. In rev-vdW-DF2 it grew the metal in 13 of 15 that did (7 if every adsorbate crowds every other, and 4 in RPBE), though two of those were only a Cu precursor's own decomposition. The count stayed at 13 until more of nitrogen's steps were added, which made it 14, but that came after these results had been seen, so the gain is no test. It grew the metal in just 2 of 12 more that had been set aside as poorer tests. It grew a conducting nitride in 2 of 10 that did, and only from 450 °C. Of 28 that gave an oxide, another nitride or nothing, it wrongly grew the conductor in 11 (4 with that crowding), and nothing in 14. With O₂ or O₃ as the only co-reactant, all 12 processes of Co, Cu, Ni and W really gave oxides, but it gave the metal in 7. It was off by a mean 122 K (23% of the absolute temperature; +89 K with its sign) in 11 lowest reported temperatures of growth, most of all on the nitrides, against 79 K for guessing their median. In 11 temperatures of decomposition, many only bounds and none on Cu or Ni, it was off by 264 K (51%; +264 K), or 135 K (26%; +84 K) with graphite, against 66 K. Those figures count as 650 °C the 2 that didn't grow below that, and the 7 that didn't decompose (1 with graphite)."], "members": [{"member": "Ir(C2H4)2(acac)", "note": "None up to 923 K in RPBE. With shared crowding, 448 K. The cycles already deposit from 323 K in rev-vdW-DF2 (solid C), and only the favouring of that solid keeps this from counting. How much of it would form wasn't calculated. The model keeps such atoms on top, for another dose to remove, so a real film may be less pure, or that solid. As the precursor lands, a ligand already lets go of much of its hold on the metal, so its binding includes that, and its first barriers aren't those of the whole molecule. Whether a search finds such a form is partly chance, and can make similar precursors' binding differ by over 2 eV. The precursor's carbon has no sink in the model's main runs, so any that stays shuts the face, and limits the growth by assumption. A lack of deposition by the precursor alone, or a window's upper end, is therefore no sign that it's stable. In the other limit, if its carbon can also become graphite with no barrier, which may be too easy, the precursor alone first goes on depositing at 175 °C in rev-vdW-DF2. Only bare C atoms and chains become graphite, so any other fragments can jam the face, and delay that by over 100 K. That rate is an upper bound, and the pressure can be several powers of ten off, so any etching, onset or end of growth there is unsure. Up to 400 °C the film is etched as IrO3 in only some functionals (375 to 400 °C in rev-vdW-DF2; 400 °C in optB88-vdW; 50 to 400 °C in RPBE), so that may be their error. At 50 °C that gas's vapour pressure is about 1e-21 Pa in rev-vdW-DF2, 1e-30 Pa in r²SCAN+rVV10, 1e-22 Pa in optB88-vdW and 1e2 Pa in RPBE.", "rev-vdW-DF2": 373.0, "r²SCAN+rVV10": 373.0, "optB88-vdW": 348.0}, {"member": "Ir(C2H4)2Cp", "note": "None up to 923 K in RPBE. Perhaps lower in optB88-vdW. With shared crowding, 323 K. The model keeps such atoms on top, for another dose to remove, so a real film may be less pure, or that solid. The precursor's carbon has no sink in the model's main runs, so any that stays shuts the face, and limits the growth by assumption. A lack of deposition by the precursor alone, or a window's upper end, is therefore no sign that it's stable. In the other limit, if its carbon can also become graphite with no barrier, which may be too easy, the precursor alone first goes on depositing at 250 °C in rev-vdW-DF2. Only bare C atoms and chains become graphite, so any other fragments can jam the face, and delay that by over 100 K. That rate is an upper bound, and the pressure can be several powers of ten off, so any etching, onset or end of growth there is unsure. Up to 400 °C the film is etched as IrO3 in only some functionals (400 °C in rev-vdW-DF2; 400 °C in optB88-vdW; 50 to 400 °C in RPBE), so that may be their error. At 50 °C that gas's vapour pressure is about 1e-21 Pa in rev-vdW-DF2, 1e-30 Pa in r²SCAN+rVV10, 1e-22 Pa in optB88-vdW and 1e2 Pa in RPBE.", "rev-vdW-DF2": 348.0, "r²SCAN+rVV10": 348.0, "optB88-vdW": 323.0}, {"member": "Ir(CH2CHCH2)(CO)3", "note": "None up to 923 K in RPBE. Perhaps lower in rev-vdW-DF2, r²SCAN+rVV10 and optB88-vdW. With shared crowding, 473 K. At 175 °C rev-vdW-DF2 favours solid C after Ir(CH2CHCH2)(CO)3, by 1.33 eV an atom; and IrO2 after O2, by 0.53 eV an atom. The model keeps such atoms on top, for another dose to remove, so a real film may be less pure, or that solid. As the precursor lands, a ligand already lets go of much of its hold on the metal, so its binding includes that, and its first barriers aren't those of the whole molecule. Whether a search finds such a form is partly chance, and can make similar precursors' binding differ by over 2 eV. The precursor's carbon has no sink in the model's main runs, so any that stays shuts the face, and limits the growth by assumption. A lack of deposition by the precursor alone, or a window's upper end, is therefore no sign that it's stable. In the other limit, if its carbon can also become graphite with no barrier, which may be too easy, the precursor alone first goes on depositing at 175 °C in rev-vdW-DF2. Only bare C atoms and chains become graphite, so any other fragments can jam the face, and delay that by over 100 K. That rate is an upper bound, and the pressure can be several powers of ten off, so any etching, onset or end of growth there is unsure. Such swings need the model's uniform layer, and may not be real. Up to 400 °C the film is etched as IrO3 in only some functionals (50 to 400 °C in RPBE), so that may be their error. At 50 °C that gas's vapour pressure is about 1e-21 Pa in rev-vdW-DF2, 1e-30 Pa in r²SCAN+rVV10, 1e-22 Pa in optB88-vdW and 1e2 Pa in RPBE.", "rev-vdW-DF2": 323.0, "r²SCAN+rVV10": 323.0, "optB88-vdW": 323.0}, {"member": "Ir(CH2CHCH2)3", "note": "None up to 923 K in RPBE. With shared crowding, 448 K. The model keeps such atoms on top, for another dose to remove, so a real film may be less pure, or that solid. The precursor's carbon has no sink in the model's main runs, so any that stays shuts the face, and limits the growth by assumption. A lack of deposition by the precursor alone, or a window's upper end, is therefore no sign that it's stable. In the other limit, if its carbon can also become graphite with no barrier, which may be too easy, the precursor alone first goes on depositing at 150 °C in rev-vdW-DF2. Only bare C atoms and chains become graphite, so any other fragments can jam the face, and delay that by over 100 K. That rate is an upper bound, and the pressure can be several powers of ten off, so any etching, onset or end of growth there is unsure. At 100 °C in rev-vdW-DF2; 100 °C in r²SCAN+rVV10 the cycles don't settle, but swing, and their mean is given. Such swings need the model's uniform layer, and may not be real. Up to 400 °C the film is etched as IrO3 in only some functionals (375 to 400 °C in rev-vdW-DF2; 400 °C in optB88-vdW; 50 to 400 °C in RPBE), so that may be their error. At 50 °C that gas's vapour pressure is about 1e-21 Pa in rev-vdW-DF2, 1e-30 Pa in r²SCAN+rVV10, 1e-22 Pa in optB88-vdW and 1e2 Pa in RPBE.", "rev-vdW-DF2": 373.0, "r²SCAN+rVV10": 373.0, "optB88-vdW": 398.0}, {"member": "Ir(CH2CHCHCH2)Cp", "note": "None up to 923 K in RPBE. Perhaps lower in rev-vdW-DF2, r²SCAN+rVV10 and optB88-vdW. With shared crowding, 373 K. At 200 °C rev-vdW-DF2 favours solid C after Ir(CH2CHCHCH2)Cp, by 0.82 eV an atom; and IrO2 after O2, by 0.51 eV an atom. The model keeps such atoms on top, for another dose to remove, so a real film may be less pure, or that solid. The precursor's carbon has no sink in the model's main runs, so any that stays shuts the face, and limits the growth by assumption. A lack of deposition by the precursor alone, or a window's upper end, is therefore no sign that it's stable. Only bare C atoms and chains become graphite, so any other fragments can jam the face, and delay that by over 100 K. That rate is an upper bound, and the pressure can be several powers of ten off, so any etching, onset or end of growth there is unsure. Up to 400 °C the film is etched as IrO3 in only some functionals (400 °C in rev-vdW-DF2; 400 °C in optB88-vdW; 50 to 400 °C in RPBE), so that may be their error. At 50 °C that gas's vapour pressure is about 1e-21 Pa in rev-vdW-DF2, 1e-30 Pa in r²SCAN+rVV10, 1e-22 Pa in optB88-vdW and 1e2 Pa in RPBE.", "rev-vdW-DF2": 323.0, "r²SCAN+rVV10": 323.0, "optB88-vdW": 323.0}, {"member": "Ir(EtCp)(chd)", "note": "None up to 923 K in RPBE. Perhaps lower in rev-vdW-DF2 and optB88-vdW. At 200 °C rev-vdW-DF2 favours solid C after Ir(EtCp)(chd), by 0.35 eV an atom; and IrO2 after O2, by 0.51 eV an atom. The model keeps such atoms on top, for another dose to remove, so a real film may be less pure, or that solid. The precursor's carbon has no sink in the model's main runs, so any that stays shuts the face, and limits the growth by assumption. A lack of deposition by the precursor alone, or a window's upper end, is therefore no sign that it's stable. In the other limit, if its carbon can also become graphite with no barrier, which may be too easy, the precursor alone first goes on depositing at 300 °C in rev-vdW-DF2. Only bare C atoms and chains become graphite, so any other fragments can jam the face, and delay that by over 100 K. That rate is an upper bound, and the pressure can be several powers of ten off, so any etching, onset or end of growth there is unsure. At 200 °C in r²SCAN+rVV10 the cycles don't settle, but swing, and their mean is given. Such swings need the model's uniform layer, and may not be real. Up to 400 °C the film is etched as IrO3 in only some functionals (375 to 400 °C in rev-vdW-DF2; 400 °C in optB88-vdW; 50 to 400 °C in RPBE), so that may be their error. At 50 °C that gas's vapour pressure is about 1e-21 Pa in rev-vdW-DF2, 1e-30 Pa in r²SCAN+rVV10, 1e-22 Pa in optB88-vdW and 1e2 Pa in RPBE.", "rev-vdW-DF2": 323.0, "r²SCAN+rVV10": 448.0, "optB88-vdW": 323.0}, {"member": "Ir(EtCp)(cod)", "note": "None up to 923 K in RPBE. With shared crowding, 523 K. The model keeps such atoms on top, for another dose to remove, so a real film may be less pure, or that solid. The precursor's carbon has no sink in the model's main runs, so any that stays shuts the face, and limits the growth by assumption. A lack of deposition by the precursor alone, or a window's upper end, is therefore no sign that it's stable. Only bare C atoms and chains become graphite, so any other fragments can jam the face, and delay that by over 100 K. That rate is an upper bound, and the pressure can be several powers of ten off, so any etching, onset or end of growth there is unsure. Up to 400 °C the film is etched as IrO3 in only some functionals (375 to 400 °C in rev-vdW-DF2; 400 °C in optB88-vdW; 50 to 400 °C in RPBE), so that may be their error. At 50 °C that gas's vapour pressure is about 1e-21 Pa in rev-vdW-DF2, 1e-30 Pa in r²SCAN+rVV10, 1e-22 Pa in optB88-vdW and 1e2 Pa in RPBE.", "rev-vdW-DF2": 473.0, "r²SCAN+rVV10": 523.0, "optB88-vdW": 498.0}, {"member": "Ir(MeCp)(chd)", "note": "None up to 923 K in RPBE. Perhaps lower in optB88-vdW. With shared crowding, 323 K. At 250 °C rev-vdW-DF2 favours solid C after Ir(MeCp)(chd), by 0.97 eV an atom; and IrO2 after O2, by 0.47 eV an atom. The model keeps such atoms on top, for another dose to remove, so a real film may be less pure, or that solid. As the precursor lands, a ligand already lets go of much of its hold on the metal, so its binding includes that, and its first barriers aren't those of the whole molecule. Whether a search finds such a form is partly chance, and can make similar precursors' binding differ by over 2 eV. The precursor's carbon has no sink in the model's main runs, so any that stays shuts the face, and limits the growth by assumption. A lack of deposition by the precursor alone, or a window's upper end, is therefore no sign that it's stable. Only bare C atoms and chains become graphite, so any other fragments can jam the face, and delay that by over 100 K. That rate is an upper bound, and the pressure can be several powers of ten off, so any etching, onset or end of growth there is unsure. Up to 400 °C the film is etched as IrO3 in only some functionals (400 °C in rev-vdW-DF2; 50 to 400 °C in RPBE), so that may be their error. At 50 °C that gas's vapour pressure is about 1e-21 Pa in rev-vdW-DF2, 1e-30 Pa in r²SCAN+rVV10, 1e-22 Pa in optB88-vdW and 1e2 Pa in RPBE.", "rev-vdW-DF2": 398.0, "r²SCAN+rVV10": 448.0, "optB88-vdW": 323.0}, {"member": "Ir(MeCp)(cod)", "note": "None up to 923 K in RPBE. The model keeps such atoms on top, for another dose to remove, so a real film may be less pure, or that solid. The precursor's carbon has no sink in the model's main runs, so any that stays shuts the face, and limits the growth by assumption. A lack of deposition by the precursor alone, or a window's upper end, is therefore no sign that it's stable. Only bare C atoms and chains become graphite, so any other fragments can jam the face, and delay that by over 100 K. That rate is an upper bound, and the pressure can be several powers of ten off, so any etching, onset or end of growth there is unsure. Up to 400 °C the film is etched as IrO3 in only some functionals (375 to 400 °C in rev-vdW-DF2; 400 °C in optB88-vdW; 50 to 400 °C in RPBE), so that may be their error. At 50 °C that gas's vapour pressure is about 1e-21 Pa in rev-vdW-DF2, 1e-30 Pa in r²SCAN+rVV10, 1e-22 Pa in optB88-vdW and 1e2 Pa in RPBE.", "rev-vdW-DF2": 473.0, "r²SCAN+rVV10": 523.0, "optB88-vdW": 498.0}, {"member": "Ir(acac)(CO)2", "note": "None up to 923 K in RPBE. Perhaps lower in rev-vdW-DF2 and r²SCAN+rVV10. With shared crowding, 498 K. The model keeps such atoms on top, for another dose to remove, so a real film may be less pure, or that solid. The precursor's carbon has no sink in the model's main runs, so any that stays shuts the face, and limits the growth by assumption. A lack of deposition by the precursor alone, or a window's upper end, is therefore no sign that it's stable. In the other limit, if its carbon can also become graphite with no barrier, which may be too easy, the precursor alone first goes on depositing at 175 °C in rev-vdW-DF2. Only bare C atoms and chains become graphite, so any other fragments can jam the face, and delay that by over 100 K. That rate is an upper bound, and the pressure can be several powers of ten off, so any etching, onset or end of growth there is unsure. Up to 400 °C the film is etched as IrO3 in only some functionals (400 °C in rev-vdW-DF2; 50 to 400 °C in RPBE), so that may be their error. At 50 °C that gas's vapour pressure is about 1e-21 Pa in rev-vdW-DF2, 1e-30 Pa in r²SCAN+rVV10, 1e-22 Pa in optB88-vdW and 1e2 Pa in RPBE.", "rev-vdW-DF2": 323.0, "r²SCAN+rVV10": 323.0, "optB88-vdW": 348.0}, {"member": "Ir(acac)3", "note": "None up to 923 K in RPBE. Perhaps lower in rev-vdW-DF2. With shared crowding, 448 K. At 200 °C rev-vdW-DF2 favours solid C after Ir(acac)3, by 0.67 eV an atom; and IrO2 after O2, by 0.51 eV an atom. The model keeps such atoms on top, for another dose to remove, so a real film may be less pure, or that solid. The precursor's carbon has no sink in the model's main runs, so any that stays shuts the face, and limits the growth by assumption. A lack of deposition by the precursor alone, or a window's upper end, is therefore no sign that it's stable. In the other limit, if its carbon can also become graphite with no barrier, which may be too easy, the precursor alone first goes on depositing at 250 °C in rev-vdW-DF2. Only bare C atoms and chains become graphite, so any other fragments can jam the face, and delay that by over 100 K. That rate is an upper bound, and the pressure can be several powers of ten off, so any etching, onset or end of growth there is unsure. Up to 400 °C the film is etched as IrO3 in only some functionals (375 to 400 °C in rev-vdW-DF2; 400 °C in optB88-vdW; 50 to 400 °C in RPBE), so that may be their error. At 50 °C that gas's vapour pressure is about 1e-21 Pa in rev-vdW-DF2, 1e-30 Pa in r²SCAN+rVV10, 1e-22 Pa in optB88-vdW and 1e2 Pa in RPBE. Near or below the simulated amounts of C*, DFT's layers rebuild the face or react, so their saturation is unsure, and a real face may go on reacting.", "rev-vdW-DF2": 323.0, "r²SCAN+rVV10": 373.0, "optB88-vdW": 348.0}, {"member": "Ir(cod)Cp", "note": "None up to 923 K in RPBE. With shared crowding, 523 K. At 300 °C rev-vdW-DF2 favours solid C after Ir(cod)Cp, by 1.38 eV an atom; and IrO2 after O2, by 0.42 eV an atom. The model keeps such atoms on top, for another dose to remove, so a real film may be less pure, or that solid. The precursor's carbon has no sink in the model's main runs, so any that stays shuts the face, and limits the growth by assumption. A lack of deposition by the precursor alone, or a window's upper end, is therefore no sign that it's stable. In the other limit, if its carbon can also become graphite with no barrier, which may be too easy, the precursor alone first goes on depositing at 300 °C in rev-vdW-DF2. Only bare C atoms and chains become graphite, so any other fragments can jam the face, and delay that by over 100 K. That rate is an upper bound, and the pressure can be several powers of ten off, so any etching, onset or end of growth there is unsure. Up to 400 °C the film is etched as IrO3 in only some functionals (375 to 400 °C in rev-vdW-DF2; 400 °C in optB88-vdW; 50 to 400 °C in RPBE), so that may be their error. At 50 °C that gas's vapour pressure is about 1e-21 Pa in rev-vdW-DF2, 1e-30 Pa in r²SCAN+rVV10, 1e-22 Pa in optB88-vdW and 1e2 Pa in RPBE.", "rev-vdW-DF2": 498.0, "r²SCAN+rVV10": 523.0, "optB88-vdW": 498.0}, {"member": "Ir(hfac)(CO)2", "note": "None up to 923 K in RPBE. Perhaps lower in r²SCAN+rVV10. With shared crowding, 348 K. At 250 °C, in most or all of the last cycles, rev-vdW-DF2 favours solid C after Ir(hfac)(CO)2, by 0.60 eV an atom; and IrO2 after O2, by 0.47 eV an atom. The model keeps such atoms on top, for another dose to remove, so a real film may be less pure, or that solid. The precursor's carbon has no sink in the model's main runs, so any that stays shuts the face, and limits the growth by assumption. A lack of deposition by the precursor alone, or a window's upper end, is therefore no sign that it's stable. In the other limit, if its carbon can also become graphite with no barrier, which may be too easy, the precursor alone still stops up to 650 °C in rev-vdW-DF2. Other residues, or fragments that don't reach bare C, can still shut the face, so that is no sign of stability either. That rate is an upper bound, and the pressure can be several powers of ten off, so any etching, onset or end of growth there is unsure. Such swings need the model's uniform layer, and may not be real. Up to 400 °C the film is etched as IrO3 in only some functionals (400 °C in rev-vdW-DF2; 50 to 400 °C in RPBE), so that may be their error. At 50 °C that gas's vapour pressure is about 1e-21 Pa in rev-vdW-DF2, 1e-30 Pa in r²SCAN+rVV10, 1e-22 Pa in optB88-vdW and 1e2 Pa in RPBE.", "rev-vdW-DF2": 373.0, "r²SCAN+rVV10": 323.0, "optB88-vdW": 373.0}, {"member": "IrCp(CO)2", "note": "None up to 923 K in RPBE. Perhaps lower in rev-vdW-DF2 and optB88-vdW. The model keeps such atoms on top, for another dose to remove, so a real film may be less pure, or that solid. As the precursor lands, a ligand already lets go of much of its hold on the metal, so its binding includes that, and its first barriers aren't those of the whole molecule. Whether a search finds such a form is partly chance, and can make similar precursors' binding differ by over 2 eV. The precursor's carbon has no sink in the model's main runs, so any that stays shuts the face, and limits the growth by assumption. A lack of deposition by the precursor alone, or a window's upper end, is therefore no sign that it's stable. In the other limit, if its carbon can also become graphite with no barrier, which may be too easy, the precursor alone first goes on depositing at 250 °C in rev-vdW-DF2. Only bare C atoms and chains become graphite, so any other fragments can jam the face, and delay that by over 100 K. That rate is an upper bound, and the pressure can be several powers of ten off, so any etching, onset or end of growth there is unsure. Up to 400 °C the film is etched as IrO3 in only some functionals (400 °C in rev-vdW-DF2; 50 to 400 °C in RPBE), so that may be their error. At 50 °C that gas's vapour pressure is about 1e-21 Pa in rev-vdW-DF2, 1e-30 Pa in r²SCAN+rVV10, 1e-22 Pa in optB88-vdW and 1e2 Pa in RPBE.", "rev-vdW-DF2": 323.0, "r²SCAN+rVV10": 348.0, "optB88-vdW": 323.0}], "agreement": {"margin": 25.0, "all methods": {"on_each_member's_sign": {"agree": 14, "disagree": 0}, "on_each_pair's_order": {"agree": 36, "disagree": 6, "too_close_to_tell": 49}}, "r²SCAN+rVV10 against rev-vdW-DF2": {"on_each_member's_sign": {"agree": 14, "disagree": 0}, "on_each_pair's_order": {"agree": 45, "disagree": 4, "too_close_to_tell": 42}, "mean_difference": 23.2, "mean_absolute_difference_as_percent_of_the_mean_size": 8.1, "mean_absolute_difference_in_changes_between_members_as_percent_of_their_mean_size": 63.9}, "optB88-vdW against rev-vdW-DF2": {"on_each_member's_sign": {"agree": 14, "disagree": 0}, "on_each_pair's_order": {"agree": 43, "disagree": 0, "too_close_to_tell": 48}, "mean_difference": 0.0, "mean_absolute_difference_as_percent_of_the_mean_size": 4.8, "mean_absolute_difference_in_changes_between_members_as_percent_of_their_mean_size": 41.8}}}, {"quantity": "the lowest temperature at which the precursor by itself goes on depositing its metal, or a carbide, nitride, oxide or phosphide of it, in K", "methods_and_checks": ["Our own mean-field simulations of thermal ALD on one face of the film, every 25 °C from 50 to 650 °C, with rate constants from plane-wave DFT: rev-vdW-DF2's structures and vibrations, and each functional's single points. Doses are 10 Pa of the precursor for 2 s and 100 Pa of each co-reactant for 10 s. optB88-vdW is close kin to rev-vdW-DF2, and RPBE has no dispersion, which can give a molecule a false barrier to landing. The model has only the film's own surface and buries free carbon only where a quantity says so, so it can miss the decomposition that ends a real window. It assumes that by-products never return, so that an uphill cycle can run, that a dose of Si or B limits itself, and that just one layer of a compound film can react in a cycle, and mixes freely. It also assumes that H and a co-reactant's own species don't crowd the precursor's, though in DFT's layers they do. Many windows rest on that, so a note gives rev-vdW-DF2's value with shared crowding where it differs. Each cycle has its own list of steps, whose choice can change a carbon-bearing precursor's growth hundreds of times, and decide whether there is any. A full layer can jam, since a step's products need their whole size in it, which can give a false lack of growth. Growth can be very sensitive to those sizes: making one residue 7% smaller cut one cycle's a hundredfold, and giving fragments that differ only in H their own sizes, in place of one, moved some onsets by over 200 K, in several functionals alike. Growth counts as the film's where it's near its composition, the precursor doesn't go on depositing with its residues, and no one foreign solid stays favoured, with over one atom a nm² of its foreign elements on the face, through all the doses (in unlimited growth, the precursor's) of the last cycle, or of most of the last ones where they swing. One usually is after some dose, so a real film may be impure. Growth doesn't count as self-limited where a longer dose of the precursor, or of a co-reactant with Al or Zn, was found to raise the deposit steeply, to several layers. All four functionals put every checked deposition from a halide, a carbonyl or RuO4 too far uphill, by about half of its enthalpy's mean size, so a lack of growth, or etching, may be false even where they agree. This model missed our pass mark against published processes (70% of each outcome right, and temperatures within 50 K, better than guessing their median and 75% in order). So did an earlier version, whose cases guided its changes. It ran at its own doses, on flat faces, and is fitted to no case, but wasn't built blind to any. Growth counted, self-limited or not, at any temperature that the paper tried, unless one foreign solid stayed favoured. The figures are rev-vdW-DF2's. Its new cases are too few for a pass. Of 6 processes that grew the metal, it grew it in 3, but all of those are just old cases with one more dose. In 6 that grew an oxide or a nitride, it grew no metal, but nothing else either. For 7 precursors, its temperatures of decomposition were a mean 219 K from the published ones (42% of the absolute temperature; +162 K with its sign), or 120 K (23%; +40 K) if their carbon can become graphite, against 85 K for guessing their median. Many of the published ones are only upper bounds, and one is disputed. On the old cases, which are no test of the changes, it grew the metal in 19 of the 24 that did (RPBE in 4, and rev-vdW-DF2 in 2 if every adsorbate crowds every other), and wrongly in 3 of the 11 that didn't. It was off by 78 K (16%; +58 K) in 18 lowest reported temperatures of growth, against 47 K for guessing, and by 267 K (50%; +255 K) in 8 of decomposition, or 126 K (24%; +37 K) with graphite, against 86 K. Temperatures outside 50 to 650 °C count as those ends, and without graphite 9 of the 15 precursors didn't decompose below 650 °C. Most of the processes that grew the metal burn the ligands of Ru, Rh or Ir, and none confirms the model's growth from a chloride, or of a silicide or an aluminide. The model also missed our pass mark on published processes for Co, Cu, Ni, Pt, W and four nitrides, with no silicide or aluminide among them. They were listed beforehand, but the model was then changed after runs on closely related cycles, and a few weren't calculated. In rev-vdW-DF2 it grew the metal in 13 of 15 that did (7 if every adsorbate crowds every other, and 4 in RPBE), though two of those were only a Cu precursor's own decomposition. The count stayed at 13 until more of nitrogen's steps were added, which made it 14, but that came after these results had been seen, so the gain is no test. It grew the metal in just 2 of 12 more that had been set aside as poorer tests. It grew a conducting nitride in 2 of 10 that did, and only from 450 °C. Of 28 that gave an oxide, another nitride or nothing, it wrongly grew the conductor in 11 (4 with that crowding), and nothing in 14. With O₂ or O₃ as the only co-reactant, all 12 processes of Co, Cu, Ni and W really gave oxides, but it gave the metal in 7. It was off by a mean 122 K (23% of the absolute temperature; +89 K with its sign) in 11 lowest reported temperatures of growth, most of all on the nitrides, against 79 K for guessing their median. In 11 temperatures of decomposition, many only bounds and none on Cu or Ni, it was off by 264 K (51%; +264 K), or 135 K (26%; +84 K) with graphite, against 66 K. Those figures count as 650 °C the 2 that didn't grow below that, and the 7 that didn't decompose (1 with graphite)."], "members": [{"member": "Ir(C2H4)2(acac)", "note": "No temperature can be given in rev-vdW-DF2, r²SCAN+rVV10, optB88-vdW and RPBE. As the precursor lands, a ligand already lets go of much of its hold on the metal, so its binding includes that, and its first barriers aren't those of the whole molecule. Whether a search finds such a form is partly chance, and can make similar precursors' binding differ by over 2 eV. The precursor's carbon has no sink in the model's main runs, so any that stays shuts the face, and limits the growth by assumption. A lack of deposition by the precursor alone, or a window's upper end, is therefore no sign that it's stable. In the other limit, if its carbon can also become graphite with no barrier, which may be too easy, the precursor alone first goes on depositing at 175 °C in rev-vdW-DF2. Only bare C atoms and chains become graphite, so any other fragments can jam the face, and delay that by over 100 K."}, {"member": "Ir(C2H4)2Cp", "note": "No temperature can be given in rev-vdW-DF2, r²SCAN+rVV10, optB88-vdW and RPBE. The precursor's carbon has no sink in the model's main runs, so any that stays shuts the face, and limits the growth by assumption. A lack of deposition by the precursor alone, or a window's upper end, is therefore no sign that it's stable. In the other limit, if its carbon can also become graphite with no barrier, which may be too easy, the precursor alone first goes on depositing at 250 °C in rev-vdW-DF2. Only bare C atoms and chains become graphite, so any other fragments can jam the face, and delay that by over 100 K."}, {"member": "Ir(CH2CHCH2)(CO)3", "note": "No temperature can be given in RPBE. As the precursor lands, a ligand already lets go of much of its hold on the metal, so its binding includes that, and its first barriers aren't those of the whole molecule. Whether a search finds such a form is partly chance, and can make similar precursors' binding differ by over 2 eV. The precursor's carbon has no sink in the model's main runs, so any that stays shuts the face, and limits the growth by assumption. A lack of deposition by the precursor alone, or a window's upper end, is therefore no sign that it's stable. In the other limit, if its carbon can also become graphite with no barrier, which may be too easy, the precursor alone first goes on depositing at 175 °C in rev-vdW-DF2. Only bare C atoms and chains become graphite, so any other fragments can jam the face, and delay that by over 100 K.", "rev-vdW-DF2": 523.0, "r²SCAN+rVV10": 548.0, "optB88-vdW": 473.0}, {"member": "Ir(CH2CHCH2)3", "note": "No temperature can be given in rev-vdW-DF2, r²SCAN+rVV10, optB88-vdW and RPBE. The precursor's carbon has no sink in the model's main runs, so any that stays shuts the face, and limits the growth by assumption. A lack of deposition by the precursor alone, or a window's upper end, is therefore no sign that it's stable. In the other limit, if its carbon can also become graphite with no barrier, which may be too easy, the precursor alone first goes on depositing at 150 °C in rev-vdW-DF2. Only bare C atoms and chains become graphite, so any other fragments can jam the face, and delay that by over 100 K."}, {"member": "Ir(CH2CHCHCH2)Cp", "note": "No temperature can be given in rev-vdW-DF2, r²SCAN+rVV10 and RPBE. With shared crowding, 798 K. The precursor's carbon has no sink in the model's main runs, so any that stays shuts the face, and limits the growth by assumption. A lack of deposition by the precursor alone, or a window's upper end, is therefore no sign that it's stable. Only bare C atoms and chains become graphite, so any other fragments can jam the face, and delay that by over 100 K.", "optB88-vdW": 698.0}, {"member": "Ir(EtCp)(chd)", "note": "No temperature can be given in rev-vdW-DF2, r²SCAN+rVV10, optB88-vdW and RPBE. The precursor's carbon has no sink in the model's main runs, so any that stays shuts the face, and limits the growth by assumption. A lack of deposition by the precursor alone, or a window's upper end, is therefore no sign that it's stable. In the other limit, if its carbon can also become graphite with no barrier, which may be too easy, the precursor alone first goes on depositing at 300 °C in rev-vdW-DF2. Only bare C atoms and chains become graphite, so any other fragments can jam the face, and delay that by over 100 K."}, {"member": "Ir(EtCp)(cod)", "note": "No temperature can be given in rev-vdW-DF2, r²SCAN+rVV10, optB88-vdW and RPBE. The precursor's carbon has no sink in the model's main runs, so any that stays shuts the face, and limits the growth by assumption. A lack of deposition by the precursor alone, or a window's upper end, is therefore no sign that it's stable. Only bare C atoms and chains become graphite, so any other fragments can jam the face, and delay that by over 100 K."}, {"member": "Ir(MeCp)(chd)", "note": "No temperature can be given in rev-vdW-DF2, r²SCAN+rVV10 and RPBE. With shared crowding, 898 K. As the precursor lands, a ligand already lets go of much of its hold on the metal, so its binding includes that, and its first barriers aren't those of the whole molecule. Whether a search finds such a form is partly chance, and can make similar precursors' binding differ by over 2 eV. The precursor's carbon has no sink in the model's main runs, so any that stays shuts the face, and limits the growth by assumption. A lack of deposition by the precursor alone, or a window's upper end, is therefore no sign that it's stable. Only bare C atoms and chains become graphite, so any other fragments can jam the face, and delay that by over 100 K.", "optB88-vdW": 798.0}, {"member": "Ir(MeCp)(cod)", "note": "No temperature can be given in rev-vdW-DF2, r²SCAN+rVV10, optB88-vdW and RPBE. The precursor's carbon has no sink in the model's main runs, so any that stays shuts the face, and limits the growth by assumption. A lack of deposition by the precursor alone, or a window's upper end, is therefore no sign that it's stable. Only bare C atoms and chains become graphite, so any other fragments can jam the face, and delay that by over 100 K."}, {"member": "Ir(acac)(CO)2", "note": "No temperature can be given in rev-vdW-DF2, r²SCAN+rVV10, optB88-vdW and RPBE. The precursor's carbon has no sink in the model's main runs, so any that stays shuts the face, and limits the growth by assumption. A lack of deposition by the precursor alone, or a window's upper end, is therefore no sign that it's stable. In the other limit, if its carbon can also become graphite with no barrier, which may be too easy, the precursor alone first goes on depositing at 175 °C in rev-vdW-DF2. Only bare C atoms and chains become graphite, so any other fragments can jam the face, and delay that by over 100 K."}, {"member": "Ir(acac)3", "note": "No temperature can be given in rev-vdW-DF2, r²SCAN+rVV10, optB88-vdW and RPBE. The precursor's carbon has no sink in the model's main runs, so any that stays shuts the face, and limits the growth by assumption. A lack of deposition by the precursor alone, or a window's upper end, is therefore no sign that it's stable. In the other limit, if its carbon can also become graphite with no barrier, which may be too easy, the precursor alone first goes on depositing at 250 °C in rev-vdW-DF2. Only bare C atoms and chains become graphite, so any other fragments can jam the face, and delay that by over 100 K. Near or below the simulated amounts of C*, DFT's layers rebuild the face or react, so their saturation is unsure, and a real face may go on reacting."}, {"member": "Ir(cod)Cp", "note": "No temperature can be given in rev-vdW-DF2, r²SCAN+rVV10, optB88-vdW and RPBE. The precursor's carbon has no sink in the model's main runs, so any that stays shuts the face, and limits the growth by assumption. A lack of deposition by the precursor alone, or a window's upper end, is therefore no sign that it's stable. In the other limit, if its carbon can also become graphite with no barrier, which may be too easy, the precursor alone first goes on depositing at 300 °C in rev-vdW-DF2. Only bare C atoms and chains become graphite, so any other fragments can jam the face, and delay that by over 100 K."}, {"member": "Ir(hfac)(CO)2", "note": "No temperature can be given in rev-vdW-DF2, r²SCAN+rVV10, optB88-vdW and RPBE. The precursor's carbon has no sink in the model's main runs, so any that stays shuts the face, and limits the growth by assumption. A lack of deposition by the precursor alone, or a window's upper end, is therefore no sign that it's stable. In the other limit, if its carbon can also become graphite with no barrier, which may be too easy, the precursor alone still stops up to 650 °C in rev-vdW-DF2. Other residues, or fragments that don't reach bare C, can still shut the face, so that is no sign of stability either."}, {"member": "IrCp(CO)2", "note": "No temperature can be given in rev-vdW-DF2 and RPBE. With shared crowding, 798 K. As the precursor lands, a ligand already lets go of much of its hold on the metal, so its binding includes that, and its first barriers aren't those of the whole molecule. Whether a search finds such a form is partly chance, and can make similar precursors' binding differ by over 2 eV. The precursor's carbon has no sink in the model's main runs, so any that stays shuts the face, and limits the growth by assumption. A lack of deposition by the precursor alone, or a window's upper end, is therefore no sign that it's stable. In the other limit, if its carbon can also become graphite with no barrier, which may be too easy, the precursor alone first goes on depositing at 250 °C in rev-vdW-DF2. Only bare C atoms and chains become graphite, so any other fragments can jam the face, and delay that by over 100 K.", "r²SCAN+rVV10": 848.0, "optB88-vdW": 773.0}], "agreement": {"margin": 25.0, "all methods": {"on_each_member's_sign": {"agree": 2, "disagree": 0}, "on_each_pair's_order": {"agree": 1, "disagree": 0}}, "r²SCAN+rVV10 against optB88-vdW": {"on_each_member's_sign": {"agree": 2, "disagree": 0}, "on_each_pair's_order": {"agree": 1, "disagree": 0}, "mean_difference": 75.0, "mean_absolute_difference_as_percent_of_the_mean_size": 12.0, "mean_absolute_difference_in_changes_between_members_as_percent_of_their_mean_size": 0.0}}}, {"quantity": "the lowest temperature at which one dose of the precursor by itself leaves a C atom a nm² in broken ligands, in K", "methods_and_checks": ["Our own mean-field simulations of thermal ALD on one face of the film, every 25 °C from 50 to 650 °C, with rate constants from plane-wave DFT: rev-vdW-DF2's structures and vibrations, and each functional's single points. Doses are 10 Pa of the precursor for 2 s and 100 Pa of each co-reactant for 10 s. optB88-vdW is close kin to rev-vdW-DF2, and RPBE has no dispersion, which can give a molecule a false barrier to landing. The model has only the film's own surface and buries free carbon only where a quantity says so, so it can miss the decomposition that ends a real window. It assumes that by-products never return, so that an uphill cycle can run, that a dose of Si or B limits itself, and that just one layer of a compound film can react in a cycle, and mixes freely. It also assumes that H and a co-reactant's own species don't crowd the precursor's, though in DFT's layers they do. Many windows rest on that, so a note gives rev-vdW-DF2's value with shared crowding where it differs. Each cycle has its own list of steps, whose choice can change a carbon-bearing precursor's growth hundreds of times, and decide whether there is any. A full layer can jam, since a step's products need their whole size in it, which can give a false lack of growth. Growth can be very sensitive to those sizes: making one residue 7% smaller cut one cycle's a hundredfold, and giving fragments that differ only in H their own sizes, in place of one, moved some onsets by over 200 K, in several functionals alike. Growth counts as the film's where it's near its composition, the precursor doesn't go on depositing with its residues, and no one foreign solid stays favoured, with over one atom a nm² of its foreign elements on the face, through all the doses (in unlimited growth, the precursor's) of the last cycle, or of most of the last ones where they swing. One usually is after some dose, so a real film may be impure. Growth doesn't count as self-limited where a longer dose of the precursor, or of a co-reactant with Al or Zn, was found to raise the deposit steeply, to several layers. All four functionals put every checked deposition from a halide, a carbonyl or RuO4 too far uphill, by about half of its enthalpy's mean size, so a lack of growth, or etching, may be false even where they agree. This model missed our pass mark against published processes (70% of each outcome right, and temperatures within 50 K, better than guessing their median and 75% in order). So did an earlier version, whose cases guided its changes. It ran at its own doses, on flat faces, and is fitted to no case, but wasn't built blind to any. Growth counted, self-limited or not, at any temperature that the paper tried, unless one foreign solid stayed favoured. The figures are rev-vdW-DF2's. Its new cases are too few for a pass. Of 6 processes that grew the metal, it grew it in 3, but all of those are just old cases with one more dose. In 6 that grew an oxide or a nitride, it grew no metal, but nothing else either. For 7 precursors, its temperatures of decomposition were a mean 219 K from the published ones (42% of the absolute temperature; +162 K with its sign), or 120 K (23%; +40 K) if their carbon can become graphite, against 85 K for guessing their median. Many of the published ones are only upper bounds, and one is disputed. On the old cases, which are no test of the changes, it grew the metal in 19 of the 24 that did (RPBE in 4, and rev-vdW-DF2 in 2 if every adsorbate crowds every other), and wrongly in 3 of the 11 that didn't. It was off by 78 K (16%; +58 K) in 18 lowest reported temperatures of growth, against 47 K for guessing, and by 267 K (50%; +255 K) in 8 of decomposition, or 126 K (24%; +37 K) with graphite, against 86 K. Temperatures outside 50 to 650 °C count as those ends, and without graphite 9 of the 15 precursors didn't decompose below 650 °C. Most of the processes that grew the metal burn the ligands of Ru, Rh or Ir, and none confirms the model's growth from a chloride, or of a silicide or an aluminide. The model also missed our pass mark on published processes for Co, Cu, Ni, Pt, W and four nitrides, with no silicide or aluminide among them. They were listed beforehand, but the model was then changed after runs on closely related cycles, and a few weren't calculated. In rev-vdW-DF2 it grew the metal in 13 of 15 that did (7 if every adsorbate crowds every other, and 4 in RPBE), though two of those were only a Cu precursor's own decomposition. The count stayed at 13 until more of nitrogen's steps were added, which made it 14, but that came after these results had been seen, so the gain is no test. It grew the metal in just 2 of 12 more that had been set aside as poorer tests. It grew a conducting nitride in 2 of 10 that did, and only from 450 °C. Of 28 that gave an oxide, another nitride or nothing, it wrongly grew the conductor in 11 (4 with that crowding), and nothing in 14. With O₂ or O₃ as the only co-reactant, all 12 processes of Co, Cu, Ni and W really gave oxides, but it gave the metal in 7. It was off by a mean 122 K (23% of the absolute temperature; +89 K with its sign) in 11 lowest reported temperatures of growth, most of all on the nitrides, against 79 K for guessing their median. In 11 temperatures of decomposition, many only bounds and none on Cu or Ni, it was off by 264 K (51%; +264 K), or 135 K (26%; +84 K) with graphite, against 66 K. Those figures count as 650 °C the 2 that didn't grow below that, and the 7 that didn't decompose (1 with graphite)."], "members": [{"member": "Ir(C2H4)2(acac)", "note": "Perhaps lower in rev-vdW-DF2, r²SCAN+rVV10, optB88-vdW and RPBE. As the precursor lands, a ligand already lets go of much of its hold on the metal, so its binding includes that, and its first barriers aren't those of the whole molecule. Whether a search finds such a form is partly chance, and can make similar precursors' binding differ by over 2 eV. The precursor's carbon has no sink in the model's main runs, so any that stays shuts the face, and limits the growth by assumption. A lack of deposition by the precursor alone, or a window's upper end, is therefore no sign that it's stable. In the other limit, if its carbon can also become graphite with no barrier, which may be too easy, the precursor alone first goes on depositing at 175 °C in rev-vdW-DF2. Only bare C atoms and chains become graphite, so any other fragments can jam the face, and delay that by over 100 K.", "rev-vdW-DF2": 323.0, "r²SCAN+rVV10": 323.0, "optB88-vdW": 323.0, "RPBE": 323.0}, {"member": "Ir(C2H4)2Cp", "note": "None up to 923 K in RPBE. Perhaps lower in rev-vdW-DF2, r²SCAN+rVV10 and optB88-vdW. The precursor's carbon has no sink in the model's main runs, so any that stays shuts the face, and limits the growth by assumption. A lack of deposition by the precursor alone, or a window's upper end, is therefore no sign that it's stable. In the other limit, if its carbon can also become graphite with no barrier, which may be too easy, the precursor alone first goes on depositing at 250 °C in rev-vdW-DF2. Only bare C atoms and chains become graphite, so any other fragments can jam the face, and delay that by over 100 K.", "rev-vdW-DF2": 323.0, "r²SCAN+rVV10": 323.0, "optB88-vdW": 323.0}, {"member": "Ir(CH2CHCH2)(CO)3", "note": "Perhaps lower in rev-vdW-DF2, r²SCAN+rVV10, optB88-vdW and RPBE. As the precursor lands, a ligand already lets go of much of its hold on the metal, so its binding includes that, and its first barriers aren't those of the whole molecule. Whether a search finds such a form is partly chance, and can make similar precursors' binding differ by over 2 eV. The precursor's carbon has no sink in the model's main runs, so any that stays shuts the face, and limits the growth by assumption. A lack of deposition by the precursor alone, or a window's upper end, is therefore no sign that it's stable. In the other limit, if its carbon can also become graphite with no barrier, which may be too easy, the precursor alone first goes on depositing at 175 °C in rev-vdW-DF2. Only bare C atoms and chains become graphite, so any other fragments can jam the face, and delay that by over 100 K.", "rev-vdW-DF2": 323.0, "r²SCAN+rVV10": 323.0, "optB88-vdW": 323.0, "RPBE": 323.0}, {"member": "Ir(CH2CHCH2)3", "note": "Perhaps lower in rev-vdW-DF2, r²SCAN+rVV10 and optB88-vdW. The precursor's carbon has no sink in the model's main runs, so any that stays shuts the face, and limits the growth by assumption. A lack of deposition by the precursor alone, or a window's upper end, is therefore no sign that it's stable. In the other limit, if its carbon can also become graphite with no barrier, which may be too easy, the precursor alone first goes on depositing at 150 °C in rev-vdW-DF2. Only bare C atoms and chains become graphite, so any other fragments can jam the face, and delay that by over 100 K.", "rev-vdW-DF2": 323.0, "r²SCAN+rVV10": 323.0, "optB88-vdW": 323.0, "RPBE": 698.0}, {"member": "Ir(CH2CHCHCH2)Cp", "note": "None up to 923 K in RPBE. Perhaps lower in rev-vdW-DF2, r²SCAN+rVV10 and optB88-vdW. The precursor's carbon has no sink in the model's main runs, so any that stays shuts the face, and limits the growth by assumption. A lack of deposition by the precursor alone, or a window's upper end, is therefore no sign that it's stable. Only bare C atoms and chains become graphite, so any other fragments can jam the face, and delay that by over 100 K.", "rev-vdW-DF2": 323.0, "r²SCAN+rVV10": 323.0, "optB88-vdW": 323.0}, {"member": "Ir(EtCp)(chd)", "note": "None up to 923 K in RPBE. Perhaps lower in rev-vdW-DF2, r²SCAN+rVV10 and optB88-vdW. The precursor's carbon has no sink in the model's main runs, so any that stays shuts the face, and limits the growth by assumption. A lack of deposition by the precursor alone, or a window's upper end, is therefore no sign that it's stable. In the other limit, if its carbon can also become graphite with no barrier, which may be too easy, the precursor alone first goes on depositing at 300 °C in rev-vdW-DF2. Only bare C atoms and chains become graphite, so any other fragments can jam the face, and delay that by over 100 K.", "rev-vdW-DF2": 323.0, "r²SCAN+rVV10": 323.0, "optB88-vdW": 323.0}, {"member": "Ir(EtCp)(cod)", "note": "None up to 923 K in RPBE. Perhaps lower in rev-vdW-DF2, r²SCAN+rVV10 and optB88-vdW. The precursor's carbon has no sink in the model's main runs, so any that stays shuts the face, and limits the growth by assumption. A lack of deposition by the precursor alone, or a window's upper end, is therefore no sign that it's stable. Only bare C atoms and chains become graphite, so any other fragments can jam the face, and delay that by over 100 K.", "rev-vdW-DF2": 323.0, "r²SCAN+rVV10": 323.0, "optB88-vdW": 323.0}, {"member": "Ir(MeCp)(chd)", "note": "Perhaps lower in rev-vdW-DF2, r²SCAN+rVV10, optB88-vdW and RPBE. As the precursor lands, a ligand already lets go of much of its hold on the metal, so its binding includes that, and its first barriers aren't those of the whole molecule. Whether a search finds such a form is partly chance, and can make similar precursors' binding differ by over 2 eV. The precursor's carbon has no sink in the model's main runs, so any that stays shuts the face, and limits the growth by assumption. A lack of deposition by the precursor alone, or a window's upper end, is therefore no sign that it's stable. Only bare C atoms and chains become graphite, so any other fragments can jam the face, and delay that by over 100 K.", "rev-vdW-DF2": 323.0, "r²SCAN+rVV10": 323.0, "optB88-vdW": 323.0, "RPBE": 323.0}, {"member": "Ir(MeCp)(cod)", "note": "None up to 923 K in RPBE. Perhaps lower in rev-vdW-DF2, r²SCAN+rVV10 and optB88-vdW. The precursor's carbon has no sink in the model's main runs, so any that stays shuts the face, and limits the growth by assumption. A lack of deposition by the precursor alone, or a window's upper end, is therefore no sign that it's stable. Only bare C atoms and chains become graphite, so any other fragments can jam the face, and delay that by over 100 K.", "rev-vdW-DF2": 323.0, "r²SCAN+rVV10": 323.0, "optB88-vdW": 323.0}, {"member": "Ir(acac)(CO)2", "note": "Perhaps lower in rev-vdW-DF2, r²SCAN+rVV10, optB88-vdW and RPBE. The precursor's carbon has no sink in the model's main runs, so any that stays shuts the face, and limits the growth by assumption. A lack of deposition by the precursor alone, or a window's upper end, is therefore no sign that it's stable. In the other limit, if its carbon can also become graphite with no barrier, which may be too easy, the precursor alone first goes on depositing at 175 °C in rev-vdW-DF2. Only bare C atoms and chains become graphite, so any other fragments can jam the face, and delay that by over 100 K.", "rev-vdW-DF2": 323.0, "r²SCAN+rVV10": 323.0, "optB88-vdW": 323.0, "RPBE": 323.0}, {"member": "Ir(acac)3", "note": "None up to 923 K in RPBE. Perhaps lower in rev-vdW-DF2, r²SCAN+rVV10 and optB88-vdW. The precursor's carbon has no sink in the model's main runs, so any that stays shuts the face, and limits the growth by assumption. A lack of deposition by the precursor alone, or a window's upper end, is therefore no sign that it's stable. In the other limit, if its carbon can also become graphite with no barrier, which may be too easy, the precursor alone first goes on depositing at 250 °C in rev-vdW-DF2. Only bare C atoms and chains become graphite, so any other fragments can jam the face, and delay that by over 100 K. Near or below the simulated amounts of C*, DFT's layers rebuild the face or react, so their saturation is unsure, and a real face may go on reacting.", "rev-vdW-DF2": 323.0, "r²SCAN+rVV10": 323.0, "optB88-vdW": 323.0}, {"member": "Ir(cod)Cp", "note": "Perhaps lower in rev-vdW-DF2, r²SCAN+rVV10 and optB88-vdW. The precursor's carbon has no sink in the model's main runs, so any that stays shuts the face, and limits the growth by assumption. A lack of deposition by the precursor alone, or a window's upper end, is therefore no sign that it's stable. In the other limit, if its carbon can also become graphite with no barrier, which may be too easy, the precursor alone first goes on depositing at 300 °C in rev-vdW-DF2. Only bare C atoms and chains become graphite, so any other fragments can jam the face, and delay that by over 100 K.", "rev-vdW-DF2": 323.0, "r²SCAN+rVV10": 323.0, "optB88-vdW": 323.0, "RPBE": 773.0}, {"member": "Ir(hfac)(CO)2", "note": "Perhaps lower in rev-vdW-DF2, r²SCAN+rVV10, optB88-vdW and RPBE. The precursor's carbon has no sink in the model's main runs, so any that stays shuts the face, and limits the growth by assumption. A lack of deposition by the precursor alone, or a window's upper end, is therefore no sign that it's stable. In the other limit, if its carbon can also become graphite with no barrier, which may be too easy, the precursor alone still stops up to 650 °C in rev-vdW-DF2. Other residues, or fragments that don't reach bare C, can still shut the face, so that is no sign of stability either.", "rev-vdW-DF2": 323.0, "r²SCAN+rVV10": 323.0, "optB88-vdW": 323.0, "RPBE": 323.0}, {"member": "IrCp(CO)2", "note": "Perhaps lower in rev-vdW-DF2, r²SCAN+rVV10 and optB88-vdW. As the precursor lands, a ligand already lets go of much of its hold on the metal, so its binding includes that, and its first barriers aren't those of the whole molecule. Whether a search finds such a form is partly chance, and can make similar precursors' binding differ by over 2 eV. The precursor's carbon has no sink in the model's main runs, so any that stays shuts the face, and limits the growth by assumption. A lack of deposition by the precursor alone, or a window's upper end, is therefore no sign that it's stable. In the other limit, if its carbon can also become graphite with no barrier, which may be too easy, the precursor alone first goes on depositing at 250 °C in rev-vdW-DF2. Only bare C atoms and chains become graphite, so any other fragments can jam the face, and delay that by over 100 K.", "rev-vdW-DF2": 323.0, "r²SCAN+rVV10": 323.0, "optB88-vdW": 323.0, "RPBE": 623.0}], "agreement": {"margin": 25.0, "all methods but RPBE": {"on_each_member's_sign": {"agree": 14, "disagree": 0}, "on_each_pair's_order": {"agree": 0, "disagree": 0, "too_close_to_tell": 91}}, "all methods": {"on_each_member's_sign": {"agree": 14, "disagree": 0}, "on_each_pair's_order": {"agree": 0, "disagree": 0, "too_close_to_tell": 91}}, "r²SCAN+rVV10 against rev-vdW-DF2": {"on_each_member's_sign": {"agree": 14, "disagree": 0}, "on_each_pair's_order": {"agree": 0, "disagree": 0, "too_close_to_tell": 91}, "mean_difference": 0.0, "mean_absolute_difference_as_percent_of_the_mean_size": 0.0, "mean_absolute_difference_in_changes_between_members_as_percent_of_their_mean_size": null}, "optB88-vdW against rev-vdW-DF2": {"on_each_member's_sign": {"agree": 14, "disagree": 0}, "on_each_pair's_order": {"agree": 0, "disagree": 0, "too_close_to_tell": 91}, "mean_difference": 0.0, "mean_absolute_difference_as_percent_of_the_mean_size": 0.0, "mean_absolute_difference_in_changes_between_members_as_percent_of_their_mean_size": null}, "RPBE against rev-vdW-DF2": {"on_each_member's_sign": {"agree": 8, "disagree": 0}, "on_each_pair's_order": {"agree": 0, "disagree": 0, "too_close_to_tell": 28}, "mean_difference": 141.0, "mean_absolute_difference_as_percent_of_the_mean_size": 43.5, "mean_absolute_difference_in_changes_between_members_as_percent_of_their_mean_size": null}}}, {"quantity": "the lowest temperature at which the precursor by itself goes on depositing if its carbon can also become graphite with no barrier, in K", "methods_and_checks": ["Our own mean-field simulations of thermal ALD on one face of the film, every 25 °C from 50 to 650 °C, with rate constants from plane-wave DFT: rev-vdW-DF2's structures and vibrations, and each functional's single points. Doses are 10 Pa of the precursor for 2 s and 100 Pa of each co-reactant for 10 s. optB88-vdW is close kin to rev-vdW-DF2, and RPBE has no dispersion, which can give a molecule a false barrier to landing. The model has only the film's own surface and buries free carbon only where a quantity says so, so it can miss the decomposition that ends a real window. It assumes that by-products never return, so that an uphill cycle can run, that a dose of Si or B limits itself, and that just one layer of a compound film can react in a cycle, and mixes freely. It also assumes that H and a co-reactant's own species don't crowd the precursor's, though in DFT's layers they do. Many windows rest on that, so a note gives rev-vdW-DF2's value with shared crowding where it differs. Each cycle has its own list of steps, whose choice can change a carbon-bearing precursor's growth hundreds of times, and decide whether there is any. A full layer can jam, since a step's products need their whole size in it, which can give a false lack of growth. Growth can be very sensitive to those sizes: making one residue 7% smaller cut one cycle's a hundredfold, and giving fragments that differ only in H their own sizes, in place of one, moved some onsets by over 200 K, in several functionals alike. Growth counts as the film's where it's near its composition, the precursor doesn't go on depositing with its residues, and no one foreign solid stays favoured, with over one atom a nm² of its foreign elements on the face, through all the doses (in unlimited growth, the precursor's) of the last cycle, or of most of the last ones where they swing. One usually is after some dose, so a real film may be impure. Growth doesn't count as self-limited where a longer dose of the precursor, or of a co-reactant with Al or Zn, was found to raise the deposit steeply, to several layers. All four functionals put every checked deposition from a halide, a carbonyl or RuO4 too far uphill, by about half of its enthalpy's mean size, so a lack of growth, or etching, may be false even where they agree. This model missed our pass mark against published processes (70% of each outcome right, and temperatures within 50 K, better than guessing their median and 75% in order). So did an earlier version, whose cases guided its changes. It ran at its own doses, on flat faces, and is fitted to no case, but wasn't built blind to any. Growth counted, self-limited or not, at any temperature that the paper tried, unless one foreign solid stayed favoured. The figures are rev-vdW-DF2's. Its new cases are too few for a pass. Of 6 processes that grew the metal, it grew it in 3, but all of those are just old cases with one more dose. In 6 that grew an oxide or a nitride, it grew no metal, but nothing else either. For 7 precursors, its temperatures of decomposition were a mean 219 K from the published ones (42% of the absolute temperature; +162 K with its sign), or 120 K (23%; +40 K) if their carbon can become graphite, against 85 K for guessing their median. Many of the published ones are only upper bounds, and one is disputed. On the old cases, which are no test of the changes, it grew the metal in 19 of the 24 that did (RPBE in 4, and rev-vdW-DF2 in 2 if every adsorbate crowds every other), and wrongly in 3 of the 11 that didn't. It was off by 78 K (16%; +58 K) in 18 lowest reported temperatures of growth, against 47 K for guessing, and by 267 K (50%; +255 K) in 8 of decomposition, or 126 K (24%; +37 K) with graphite, against 86 K. Temperatures outside 50 to 650 °C count as those ends, and without graphite 9 of the 15 precursors didn't decompose below 650 °C. Most of the processes that grew the metal burn the ligands of Ru, Rh or Ir, and none confirms the model's growth from a chloride, or of a silicide or an aluminide. The model also missed our pass mark on published processes for Co, Cu, Ni, Pt, W and four nitrides, with no silicide or aluminide among them. They were listed beforehand, but the model was then changed after runs on closely related cycles, and a few weren't calculated. In rev-vdW-DF2 it grew the metal in 13 of 15 that did (7 if every adsorbate crowds every other, and 4 in RPBE), though two of those were only a Cu precursor's own decomposition. The count stayed at 13 until more of nitrogen's steps were added, which made it 14, but that came after these results had been seen, so the gain is no test. It grew the metal in just 2 of 12 more that had been set aside as poorer tests. It grew a conducting nitride in 2 of 10 that did, and only from 450 °C. Of 28 that gave an oxide, another nitride or nothing, it wrongly grew the conductor in 11 (4 with that crowding), and nothing in 14. With O₂ or O₃ as the only co-reactant, all 12 processes of Co, Cu, Ni and W really gave oxides, but it gave the metal in 7. It was off by a mean 122 K (23% of the absolute temperature; +89 K with its sign) in 11 lowest reported temperatures of growth, most of all on the nitrides, against 79 K for guessing their median. In 11 temperatures of decomposition, many only bounds and none on Cu or Ni, it was off by 264 K (51%; +264 K), or 135 K (26%; +84 K) with graphite, against 66 K. Those figures count as 650 °C the 2 that didn't grow below that, and the 7 that didn't decompose (1 with graphite)."], "members": [{"member": "Ir(C2H4)2(acac)", "note": "No temperature can be given in RPBE. With shared crowding, 473 K. As the precursor lands, a ligand already lets go of much of its hold on the metal, so its binding includes that, and its first barriers aren't those of the whole molecule. Whether a search finds such a form is partly chance, and can make similar precursors' binding differ by over 2 eV. The precursor's carbon has no sink in the model's main runs, so any that stays shuts the face, and limits the growth by assumption. A lack of deposition by the precursor alone, or a window's upper end, is therefore no sign that it's stable. In the other limit, if its carbon can also become graphite with no barrier, which may be too easy, the precursor alone first goes on depositing at 175 °C in rev-vdW-DF2. Only bare C atoms and chains become graphite, so any other fragments can jam the face, and delay that by over 100 K.", "rev-vdW-DF2": 448.0, "r²SCAN+rVV10": 448.0, "optB88-vdW": 448.0}, {"member": "Ir(C2H4)2Cp", "note": "No temperature can be given in RPBE. With shared crowding, 573 K. The precursor's carbon has no sink in the model's main runs, so any that stays shuts the face, and limits the growth by assumption. A lack of deposition by the precursor alone, or a window's upper end, is therefore no sign that it's stable. In the other limit, if its carbon can also become graphite with no barrier, which may be too easy, the precursor alone first goes on depositing at 250 °C in rev-vdW-DF2. Only bare C atoms and chains become graphite, so any other fragments can jam the face, and delay that by over 100 K.", "rev-vdW-DF2": 523.0, "r²SCAN+rVV10": 573.0, "optB88-vdW": 523.0}, {"member": "Ir(CH2CHCH2)(CO)3", "note": "With shared crowding, 498 K. As the precursor lands, a ligand already lets go of much of its hold on the metal, so its binding includes that, and its first barriers aren't those of the whole molecule. Whether a search finds such a form is partly chance, and can make similar precursors' binding differ by over 2 eV. The precursor's carbon has no sink in the model's main runs, so any that stays shuts the face, and limits the growth by assumption. A lack of deposition by the precursor alone, or a window's upper end, is therefore no sign that it's stable. In the other limit, if its carbon can also become graphite with no barrier, which may be too easy, the precursor alone first goes on depositing at 175 °C in rev-vdW-DF2. Only bare C atoms and chains become graphite, so any other fragments can jam the face, and delay that by over 100 K.", "rev-vdW-DF2": 448.0, "r²SCAN+rVV10": 448.0, "optB88-vdW": 448.0, "RPBE": 423.0}, {"member": "Ir(CH2CHCH2)3", "note": "No temperature can be given in RPBE. With shared crowding, 473 K. The precursor's carbon has no sink in the model's main runs, so any that stays shuts the face, and limits the growth by assumption. A lack of deposition by the precursor alone, or a window's upper end, is therefore no sign that it's stable. In the other limit, if its carbon can also become graphite with no barrier, which may be too easy, the precursor alone first goes on depositing at 150 °C in rev-vdW-DF2. Only bare C atoms and chains become graphite, so any other fragments can jam the face, and delay that by over 100 K.", "rev-vdW-DF2": 423.0, "r²SCAN+rVV10": 448.0, "optB88-vdW": 423.0}, {"member": "Ir(CH2CHCHCH2)Cp", "note": "No temperature can be given in RPBE. With shared crowding, 523 K. The precursor's carbon has no sink in the model's main runs, so any that stays shuts the face, and limits the growth by assumption. A lack of deposition by the precursor alone, or a window's upper end, is therefore no sign that it's stable. Only bare C atoms and chains become graphite, so any other fragments can jam the face, and delay that by over 100 K.", "rev-vdW-DF2": 498.0, "optB88-vdW": 523.0}, {"member": "Ir(EtCp)(chd)", "note": "No temperature can be given in RPBE. The precursor's carbon has no sink in the model's main runs, so any that stays shuts the face, and limits the growth by assumption. A lack of deposition by the precursor alone, or a window's upper end, is therefore no sign that it's stable. In the other limit, if its carbon can also become graphite with no barrier, which may be too easy, the precursor alone first goes on depositing at 300 °C in rev-vdW-DF2. Only bare C atoms and chains become graphite, so any other fragments can jam the face, and delay that by over 100 K.", "rev-vdW-DF2": 573.0, "r²SCAN+rVV10": 623.0, "optB88-vdW": 573.0}, {"member": "Ir(EtCp)(cod)", "note": "No temperature can be given in RPBE. With shared crowding, 573 K. The precursor's carbon has no sink in the model's main runs, so any that stays shuts the face, and limits the growth by assumption. A lack of deposition by the precursor alone, or a window's upper end, is therefore no sign that it's stable. Only bare C atoms and chains become graphite, so any other fragments can jam the face, and delay that by over 100 K.", "r²SCAN+rVV10": 623.0}, {"member": "Ir(MeCp)(chd)", "note": "With shared crowding, 573 K. As the precursor lands, a ligand already lets go of much of its hold on the metal, so its binding includes that, and its first barriers aren't those of the whole molecule. Whether a search finds such a form is partly chance, and can make similar precursors' binding differ by over 2 eV. The precursor's carbon has no sink in the model's main runs, so any that stays shuts the face, and limits the growth by assumption. A lack of deposition by the precursor alone, or a window's upper end, is therefore no sign that it's stable. Only bare C atoms and chains become graphite, so any other fragments can jam the face, and delay that by over 100 K.", "optB88-vdW": 573.0, "RPBE": 548.0}, {"member": "Ir(MeCp)(cod)", "note": "No temperature can be given in RPBE. The precursor's carbon has no sink in the model's main runs, so any that stays shuts the face, and limits the growth by assumption. A lack of deposition by the precursor alone, or a window's upper end, is therefore no sign that it's stable. Only bare C atoms and chains become graphite, so any other fragments can jam the face, and delay that by over 100 K.", "r²SCAN+rVV10": 623.0}, {"member": "Ir(acac)(CO)2", "note": "With shared crowding, 473 K. The precursor's carbon has no sink in the model's main runs, so any that stays shuts the face, and limits the growth by assumption. A lack of deposition by the precursor alone, or a window's upper end, is therefore no sign that it's stable. In the other limit, if its carbon can also become graphite with no barrier, which may be too easy, the precursor alone first goes on depositing at 175 °C in rev-vdW-DF2. Only bare C atoms and chains become graphite, so any other fragments can jam the face, and delay that by over 100 K.", "rev-vdW-DF2": 448.0, "r²SCAN+rVV10": 448.0, "optB88-vdW": 473.0, "RPBE": 448.0}, {"member": "Ir(acac)3", "note": "No temperature can be given in RPBE. With shared crowding, 498 K. The precursor's carbon has no sink in the model's main runs, so any that stays shuts the face, and limits the growth by assumption. A lack of deposition by the precursor alone, or a window's upper end, is therefore no sign that it's stable. In the other limit, if its carbon can also become graphite with no barrier, which may be too easy, the precursor alone first goes on depositing at 250 °C in rev-vdW-DF2. Only bare C atoms and chains become graphite, so any other fragments can jam the face, and delay that by over 100 K. Near or below the simulated amounts of C*, DFT's layers rebuild the face or react, so their saturation is unsure, and a real face may go on reacting.", "rev-vdW-DF2": 523.0, "r²SCAN+rVV10": 548.0, "optB88-vdW": 523.0}, {"member": "Ir(cod)Cp", "note": "No temperature can be given in RPBE. The precursor's carbon has no sink in the model's main runs, so any that stays shuts the face, and limits the growth by assumption. A lack of deposition by the precursor alone, or a window's upper end, is therefore no sign that it's stable. In the other limit, if its carbon can also become graphite with no barrier, which may be too easy, the precursor alone first goes on depositing at 300 °C in rev-vdW-DF2. Only bare C atoms and chains become graphite, so any other fragments can jam the face, and delay that by over 100 K.", "rev-vdW-DF2": 573.0, "r²SCAN+rVV10": 573.0}, {"member": "Ir(hfac)(CO)2", "note": "No temperature can be given in rev-vdW-DF2, r²SCAN+rVV10, optB88-vdW and RPBE. The precursor's carbon has no sink in the model's main runs, so any that stays shuts the face, and limits the growth by assumption. A lack of deposition by the precursor alone, or a window's upper end, is therefore no sign that it's stable. In the other limit, if its carbon can also become graphite with no barrier, which may be too easy, the precursor alone still stops up to 650 °C in rev-vdW-DF2. Other residues, or fragments that don't reach bare C, can still shut the face, so that is no sign of stability either."}, {"member": "IrCp(CO)2", "note": "With shared crowding, 573 K. As the precursor lands, a ligand already lets go of much of its hold on the metal, so its binding includes that, and its first barriers aren't those of the whole molecule. Whether a search finds such a form is partly chance, and can make similar precursors' binding differ by over 2 eV. The precursor's carbon has no sink in the model's main runs, so any that stays shuts the face, and limits the growth by assumption. A lack of deposition by the precursor alone, or a window's upper end, is therefore no sign that it's stable. In the other limit, if its carbon can also become graphite with no barrier, which may be too easy, the precursor alone first goes on depositing at 250 °C in rev-vdW-DF2. Only bare C atoms and chains become graphite, so any other fragments can jam the face, and delay that by over 100 K.", "rev-vdW-DF2": 523.0, "r²SCAN+rVV10": 523.0, "optB88-vdW": 623.0}]}, {"quantity": "the width of the film's window of self-limited growth up to 400 °C, in K (25 for each temperature in it)", "methods_and_checks": ["Our own mean-field simulations of thermal ALD on one face of the film, every 25 °C from 50 to 650 °C, with rate constants from plane-wave DFT: rev-vdW-DF2's structures and vibrations, and each functional's single points. Doses are 10 Pa of the precursor for 2 s and 100 Pa of each co-reactant for 10 s. optB88-vdW is close kin to rev-vdW-DF2, and RPBE has no dispersion, which can give a molecule a false barrier to landing. The model has only the film's own surface and buries free carbon only where a quantity says so, so it can miss the decomposition that ends a real window. It assumes that by-products never return, so that an uphill cycle can run, that a dose of Si or B limits itself, and that just one layer of a compound film can react in a cycle, and mixes freely. It also assumes that H and a co-reactant's own species don't crowd the precursor's, though in DFT's layers they do. Many windows rest on that, so a note gives rev-vdW-DF2's value with shared crowding where it differs. Each cycle has its own list of steps, whose choice can change a carbon-bearing precursor's growth hundreds of times, and decide whether there is any. A full layer can jam, since a step's products need their whole size in it, which can give a false lack of growth. Growth can be very sensitive to those sizes: making one residue 7% smaller cut one cycle's a hundredfold, and giving fragments that differ only in H their own sizes, in place of one, moved some onsets by over 200 K, in several functionals alike. Growth counts as the film's where it's near its composition, the precursor doesn't go on depositing with its residues, and no one foreign solid stays favoured, with over one atom a nm² of its foreign elements on the face, through all the doses (in unlimited growth, the precursor's) of the last cycle, or of most of the last ones where they swing. One usually is after some dose, so a real film may be impure. Growth doesn't count as self-limited where a longer dose of the precursor, or of a co-reactant with Al or Zn, was found to raise the deposit steeply, to several layers. All four functionals put every checked deposition from a halide, a carbonyl or RuO4 too far uphill, by about half of its enthalpy's mean size, so a lack of growth, or etching, may be false even where they agree. This model missed our pass mark against published processes (70% of each outcome right, and temperatures within 50 K, better than guessing their median and 75% in order). So did an earlier version, whose cases guided its changes. It ran at its own doses, on flat faces, and is fitted to no case, but wasn't built blind to any. Growth counted, self-limited or not, at any temperature that the paper tried, unless one foreign solid stayed favoured. The figures are rev-vdW-DF2's. Its new cases are too few for a pass. Of 6 processes that grew the metal, it grew it in 3, but all of those are just old cases with one more dose. In 6 that grew an oxide or a nitride, it grew no metal, but nothing else either. For 7 precursors, its temperatures of decomposition were a mean 219 K from the published ones (42% of the absolute temperature; +162 K with its sign), or 120 K (23%; +40 K) if their carbon can become graphite, against 85 K for guessing their median. Many of the published ones are only upper bounds, and one is disputed. On the old cases, which are no test of the changes, it grew the metal in 19 of the 24 that did (RPBE in 4, and rev-vdW-DF2 in 2 if every adsorbate crowds every other), and wrongly in 3 of the 11 that didn't. It was off by 78 K (16%; +58 K) in 18 lowest reported temperatures of growth, against 47 K for guessing, and by 267 K (50%; +255 K) in 8 of decomposition, or 126 K (24%; +37 K) with graphite, against 86 K. Temperatures outside 50 to 650 °C count as those ends, and without graphite 9 of the 15 precursors didn't decompose below 650 °C. Most of the processes that grew the metal burn the ligands of Ru, Rh or Ir, and none confirms the model's growth from a chloride, or of a silicide or an aluminide. The model also missed our pass mark on published processes for Co, Cu, Ni, Pt, W and four nitrides, with no silicide or aluminide among them. They were listed beforehand, but the model was then changed after runs on closely related cycles, and a few weren't calculated. In rev-vdW-DF2 it grew the metal in 13 of 15 that did (7 if every adsorbate crowds every other, and 4 in RPBE), though two of those were only a Cu precursor's own decomposition. The count stayed at 13 until more of nitrogen's steps were added, which made it 14, but that came after these results had been seen, so the gain is no test. It grew the metal in just 2 of 12 more that had been set aside as poorer tests. It grew a conducting nitride in 2 of 10 that did, and only from 450 °C. Of 28 that gave an oxide, another nitride or nothing, it wrongly grew the conductor in 11 (4 with that crowding), and nothing in 14. With O₂ or O₃ as the only co-reactant, all 12 processes of Co, Cu, Ni and W really gave oxides, but it gave the metal in 7. It was off by a mean 122 K (23% of the absolute temperature; +89 K with its sign) in 11 lowest reported temperatures of growth, most of all on the nitrides, against 79 K for guessing their median. In 11 temperatures of decomposition, many only bounds and none on Cu or Ni, it was off by 264 K (51%; +264 K), or 135 K (26%; +84 K) with graphite, against 66 K. Those figures count as 650 °C the 2 that didn't grow below that, and the 7 that didn't decompose (1 with graphite)."], "members": [{"member": "Ir(C2H4)2(acac)", "note": "With shared crowding, 200 K. The precursor's own deposition leaves 75 K of rev-vdW-DF2's window if its carbon can also become graphite with no barrier. The model keeps such atoms on top, for another dose to remove, so a real film may be less pure, or that solid. As the precursor lands, a ligand already lets go of much of its hold on the metal, so its binding includes that, and its first barriers aren't those of the whole molecule. Whether a search finds such a form is partly chance, and can make similar precursors' binding differ by over 2 eV. The precursor's carbon has no sink in the model's main runs, so any that stays shuts the face, and limits the growth by assumption. A lack of deposition by the precursor alone, or a window's upper end, is therefore no sign that it's stable. In the other limit, if its carbon can also become graphite with no barrier, which may be too easy, the precursor alone first goes on depositing at 175 °C in rev-vdW-DF2. Only bare C atoms and chains become graphite, so any other fragments can jam the face, and delay that by over 100 K. That rate is an upper bound, and the pressure can be several powers of ten off, so any etching, onset or end of growth there is unsure. Up to 400 °C the film is etched as IrO3 in only some functionals (375 to 400 °C in rev-vdW-DF2; 400 °C in optB88-vdW; 50 to 400 °C in RPBE), so that may be their error. At 50 °C that gas's vapour pressure is about 1e-21 Pa in rev-vdW-DF2, 1e-30 Pa in r²SCAN+rVV10, 1e-22 Pa in optB88-vdW and 1e2 Pa in RPBE.", "RPBE": 0.0}, {"member": "Ir(C2H4)2Cp", "note": "The precursor's own deposition leaves 175 K of rev-vdW-DF2's window if its carbon can also become graphite with no barrier. The model keeps such atoms on top, for another dose to remove, so a real film may be less pure, or that solid. The precursor's carbon has no sink in the model's main runs, so any that stays shuts the face, and limits the growth by assumption. A lack of deposition by the precursor alone, or a window's upper end, is therefore no sign that it's stable. In the other limit, if its carbon can also become graphite with no barrier, which may be too easy, the precursor alone first goes on depositing at 250 °C in rev-vdW-DF2. Only bare C atoms and chains become graphite, so any other fragments can jam the face, and delay that by over 100 K. That rate is an upper bound, and the pressure can be several powers of ten off, so any etching, onset or end of growth there is unsure. Up to 400 °C the film is etched as IrO3 in only some functionals (400 °C in rev-vdW-DF2; 400 °C in optB88-vdW; 50 to 400 °C in RPBE), so that may be their error. At 50 °C that gas's vapour pressure is about 1e-21 Pa in rev-vdW-DF2, 1e-30 Pa in r²SCAN+rVV10, 1e-22 Pa in optB88-vdW and 1e2 Pa in RPBE.", "rev-vdW-DF2": 300.0, "r²SCAN+rVV10": 350.0, "optB88-vdW": 350.0, "RPBE": 0.0}, {"member": "Ir(CH2CHCH2)(CO)3", "note": "With shared crowding, 100 K. The precursor's own deposition leaves 100 K of rev-vdW-DF2's window if its carbon can also become graphite with no barrier. At 175 °C rev-vdW-DF2 favours solid C after Ir(CH2CHCH2)(CO)3, by 1.33 eV an atom; and IrO2 after O2, by 0.53 eV an atom. The model keeps such atoms on top, for another dose to remove, so a real film may be less pure, or that solid. As the precursor lands, a ligand already lets go of much of its hold on the metal, so its binding includes that, and its first barriers aren't those of the whole molecule. Whether a search finds such a form is partly chance, and can make similar precursors' binding differ by over 2 eV. The precursor's carbon has no sink in the model's main runs, so any that stays shuts the face, and limits the growth by assumption. A lack of deposition by the precursor alone, or a window's upper end, is therefore no sign that it's stable. In the other limit, if its carbon can also become graphite with no barrier, which may be too easy, the precursor alone first goes on depositing at 175 °C in rev-vdW-DF2. Only bare C atoms and chains become graphite, so any other fragments can jam the face, and delay that by over 100 K. That rate is an upper bound, and the pressure can be several powers of ten off, so any etching, onset or end of growth there is unsure. Such swings need the model's uniform layer, and may not be real. Up to 400 °C the film is etched as IrO3 in only some functionals (50 to 400 °C in RPBE), so that may be their error. At 50 °C that gas's vapour pressure is about 1e-21 Pa in rev-vdW-DF2, 1e-30 Pa in r²SCAN+rVV10, 1e-22 Pa in optB88-vdW and 1e2 Pa in RPBE.", "RPBE": 0.0}, {"member": "Ir(CH2CHCH2)3", "note": "With shared crowding, 200 K. The precursor's own deposition leaves 75 K of rev-vdW-DF2's window if its carbon can also become graphite with no barrier. The model keeps such atoms on top, for another dose to remove, so a real film may be less pure, or that solid. The precursor's carbon has no sink in the model's main runs, so any that stays shuts the face, and limits the growth by assumption. A lack of deposition by the precursor alone, or a window's upper end, is therefore no sign that it's stable. In the other limit, if its carbon can also become graphite with no barrier, which may be too easy, the precursor alone first goes on depositing at 150 °C in rev-vdW-DF2. Only bare C atoms and chains become graphite, so any other fragments can jam the face, and delay that by over 100 K. That rate is an upper bound, and the pressure can be several powers of ten off, so any etching, onset or end of growth there is unsure. At 100 °C in rev-vdW-DF2; 100 °C in r²SCAN+rVV10 the cycles don't settle, but swing, and their mean is given. Such swings need the model's uniform layer, and may not be real. Up to 400 °C the film is etched as IrO3 in only some functionals (375 to 400 °C in rev-vdW-DF2; 400 °C in optB88-vdW; 50 to 400 °C in RPBE), so that may be their error. At 50 °C that gas's vapour pressure is about 1e-21 Pa in rev-vdW-DF2, 1e-30 Pa in r²SCAN+rVV10, 1e-22 Pa in optB88-vdW and 1e2 Pa in RPBE.", "RPBE": 0.0}, {"member": "Ir(CH2CHCHCH2)Cp", "note": "With shared crowding, 250 K. At 200 °C rev-vdW-DF2 favours solid C after Ir(CH2CHCHCH2)Cp, by 0.82 eV an atom; and IrO2 after O2, by 0.51 eV an atom. The model keeps such atoms on top, for another dose to remove, so a real film may be less pure, or that solid. The precursor's carbon has no sink in the model's main runs, so any that stays shuts the face, and limits the growth by assumption. A lack of deposition by the precursor alone, or a window's upper end, is therefore no sign that it's stable. Only bare C atoms and chains become graphite, so any other fragments can jam the face, and delay that by over 100 K. That rate is an upper bound, and the pressure can be several powers of ten off, so any etching, onset or end of growth there is unsure. Up to 400 °C the film is etched as IrO3 in only some functionals (400 °C in rev-vdW-DF2; 400 °C in optB88-vdW; 50 to 400 °C in RPBE), so that may be their error. At 50 °C that gas's vapour pressure is about 1e-21 Pa in rev-vdW-DF2, 1e-30 Pa in r²SCAN+rVV10, 1e-22 Pa in optB88-vdW and 1e2 Pa in RPBE.", "r²SCAN+rVV10": 375.0, "optB88-vdW": 350.0, "RPBE": 0.0}, {"member": "Ir(EtCp)(chd)", "note": "With shared crowding, 250 K. The precursor's own deposition leaves 250 K of rev-vdW-DF2's window if its carbon can also become graphite with no barrier. At 200 °C rev-vdW-DF2 favours solid C after Ir(EtCp)(chd), by 0.35 eV an atom; and IrO2 after O2, by 0.51 eV an atom. The model keeps such atoms on top, for another dose to remove, so a real film may be less pure, or that solid. The precursor's carbon has no sink in the model's main runs, so any that stays shuts the face, and limits the growth by assumption. A lack of deposition by the precursor alone, or a window's upper end, is therefore no sign that it's stable. In the other limit, if its carbon can also become graphite with no barrier, which may be too easy, the precursor alone first goes on depositing at 300 °C in rev-vdW-DF2. Only bare C atoms and chains become graphite, so any other fragments can jam the face, and delay that by over 100 K. That rate is an upper bound, and the pressure can be several powers of ten off, so any etching, onset or end of growth there is unsure. At 200 °C in r²SCAN+rVV10 the cycles don't settle, but swing, and their mean is given. Such swings need the model's uniform layer, and may not be real. Up to 400 °C the film is etched as IrO3 in only some functionals (375 to 400 °C in rev-vdW-DF2; 400 °C in optB88-vdW; 50 to 400 °C in RPBE), so that may be their error. At 50 °C that gas's vapour pressure is about 1e-21 Pa in rev-vdW-DF2, 1e-30 Pa in r²SCAN+rVV10, 1e-22 Pa in optB88-vdW and 1e2 Pa in RPBE.", "r²SCAN+rVV10": 250.0, "optB88-vdW": 350.0, "RPBE": 0.0}, {"member": "Ir(EtCp)(cod)", "note": "The model keeps such atoms on top, for another dose to remove, so a real film may be less pure, or that solid. The precursor's carbon has no sink in the model's main runs, so any that stays shuts the face, and limits the growth by assumption. A lack of deposition by the precursor alone, or a window's upper end, is therefore no sign that it's stable. Only bare C atoms and chains become graphite, so any other fragments can jam the face, and delay that by over 100 K. That rate is an upper bound, and the pressure can be several powers of ten off, so any etching, onset or end of growth there is unsure. Up to 400 °C the film is etched as IrO3 in only some functionals (375 to 400 °C in rev-vdW-DF2; 400 °C in optB88-vdW; 50 to 400 °C in RPBE), so that may be their error. At 50 °C that gas's vapour pressure is about 1e-21 Pa in rev-vdW-DF2, 1e-30 Pa in r²SCAN+rVV10, 1e-22 Pa in optB88-vdW and 1e2 Pa in RPBE.", "rev-vdW-DF2": 175.0, "r²SCAN+rVV10": 175.0, "optB88-vdW": 175.0, "RPBE": 0.0}, {"member": "Ir(MeCp)(chd)", "note": "The precursor's own deposition leaves 200 K of rev-vdW-DF2's window if its carbon can also become graphite with no barrier. At 250 °C rev-vdW-DF2 favours solid C after Ir(MeCp)(chd), by 0.97 eV an atom; and IrO2 after O2, by 0.47 eV an atom. The model keeps such atoms on top, for another dose to remove, so a real film may be less pure, or that solid. As the precursor lands, a ligand already lets go of much of its hold on the metal, so its binding includes that, and its first barriers aren't those of the whole molecule. Whether a search finds such a form is partly chance, and can make similar precursors' binding differ by over 2 eV. The precursor's carbon has no sink in the model's main runs, so any that stays shuts the face, and limits the growth by assumption. A lack of deposition by the precursor alone, or a window's upper end, is therefore no sign that it's stable. Only bare C atoms and chains become graphite, so any other fragments can jam the face, and delay that by over 100 K. That rate is an upper bound, and the pressure can be several powers of ten off, so any etching, onset or end of growth there is unsure. Up to 400 °C the film is etched as IrO3 in only some functionals (400 °C in rev-vdW-DF2; 50 to 400 °C in RPBE), so that may be their error. At 50 °C that gas's vapour pressure is about 1e-21 Pa in rev-vdW-DF2, 1e-30 Pa in r²SCAN+rVV10, 1e-22 Pa in optB88-vdW and 1e2 Pa in RPBE.", "r²SCAN+rVV10": 250.0, "RPBE": 0.0}, {"member": "Ir(MeCp)(cod)", "note": "With shared crowding, 50 K. The model keeps such atoms on top, for another dose to remove, so a real film may be less pure, or that solid. The precursor's carbon has no sink in the model's main runs, so any that stays shuts the face, and limits the growth by assumption. A lack of deposition by the precursor alone, or a window's upper end, is therefore no sign that it's stable. Only bare C atoms and chains become graphite, so any other fragments can jam the face, and delay that by over 100 K. That rate is an upper bound, and the pressure can be several powers of ten off, so any etching, onset or end of growth there is unsure. Up to 400 °C the film is etched as IrO3 in only some functionals (375 to 400 °C in rev-vdW-DF2; 400 °C in optB88-vdW; 50 to 400 °C in RPBE), so that may be their error. At 50 °C that gas's vapour pressure is about 1e-21 Pa in rev-vdW-DF2, 1e-30 Pa in r²SCAN+rVV10, 1e-22 Pa in optB88-vdW and 1e2 Pa in RPBE.", "rev-vdW-DF2": 175.0, "r²SCAN+rVV10": 175.0, "optB88-vdW": 175.0, "RPBE": 0.0}, {"member": "Ir(acac)(CO)2", "note": "With shared crowding, 175 K. The model keeps such atoms on top, for another dose to remove, so a real film may be less pure, or that solid. The precursor's carbon has no sink in the model's main runs, so any that stays shuts the face, and limits the growth by assumption. A lack of deposition by the precursor alone, or a window's upper end, is therefore no sign that it's stable. In the other limit, if its carbon can also become graphite with no barrier, which may be too easy, the precursor alone first goes on depositing at 175 °C in rev-vdW-DF2. Only bare C atoms and chains become graphite, so any other fragments can jam the face, and delay that by over 100 K. That rate is an upper bound, and the pressure can be several powers of ten off, so any etching, onset or end of growth there is unsure. Up to 400 °C the film is etched as IrO3 in only some functionals (400 °C in rev-vdW-DF2; 50 to 400 °C in RPBE), so that may be their error. At 50 °C that gas's vapour pressure is about 1e-21 Pa in rev-vdW-DF2, 1e-30 Pa in r²SCAN+rVV10, 1e-22 Pa in optB88-vdW and 1e2 Pa in RPBE.", "rev-vdW-DF2": 350.0, "r²SCAN+rVV10": 375.0, "optB88-vdW": 350.0, "RPBE": 0.0}, {"member": "Ir(acac)3", "note": "With shared crowding, 200 K. The precursor's own deposition leaves 200 K of rev-vdW-DF2's window if its carbon can also become graphite with no barrier. At 200 °C rev-vdW-DF2 favours solid C after Ir(acac)3, by 0.67 eV an atom; and IrO2 after O2, by 0.51 eV an atom. The model keeps such atoms on top, for another dose to remove, so a real film may be less pure, or that solid. The precursor's carbon has no sink in the model's main runs, so any that stays shuts the face, and limits the growth by assumption. A lack of deposition by the precursor alone, or a window's upper end, is therefore no sign that it's stable. In the other limit, if its carbon can also become graphite with no barrier, which may be too easy, the precursor alone first goes on depositing at 250 °C in rev-vdW-DF2. Only bare C atoms and chains become graphite, so any other fragments can jam the face, and delay that by over 100 K. That rate is an upper bound, and the pressure can be several powers of ten off, so any etching, onset or end of growth there is unsure. Up to 400 °C the film is etched as IrO3 in only some functionals (375 to 400 °C in rev-vdW-DF2; 400 °C in optB88-vdW; 50 to 400 °C in RPBE), so that may be their error. At 50 °C that gas's vapour pressure is about 1e-21 Pa in rev-vdW-DF2, 1e-30 Pa in r²SCAN+rVV10, 1e-22 Pa in optB88-vdW and 1e2 Pa in RPBE. Near or below the simulated amounts of C*, DFT's layers rebuild the face or react, so their saturation is unsure, and a real face may go on reacting.", "optB88-vdW": 300.0, "RPBE": 0.0}, {"member": "Ir(cod)Cp", "note": "With shared crowding, 75 K. The precursor's own deposition leaves 75 K of rev-vdW-DF2's window if its carbon can also become graphite with no barrier. At 300 °C rev-vdW-DF2 favours solid C after Ir(cod)Cp, by 1.38 eV an atom; and IrO2 after O2, by 0.42 eV an atom. The model keeps such atoms on top, for another dose to remove, so a real film may be less pure, or that solid. The precursor's carbon has no sink in the model's main runs, so any that stays shuts the face, and limits the growth by assumption. A lack of deposition by the precursor alone, or a window's upper end, is therefore no sign that it's stable. In the other limit, if its carbon can also become graphite with no barrier, which may be too easy, the precursor alone first goes on depositing at 300 °C in rev-vdW-DF2. Only bare C atoms and chains become graphite, so any other fragments can jam the face, and delay that by over 100 K. That rate is an upper bound, and the pressure can be several powers of ten off, so any etching, onset or end of growth there is unsure. Up to 400 °C the film is etched as IrO3 in only some functionals (375 to 400 °C in rev-vdW-DF2; 400 °C in optB88-vdW; 50 to 400 °C in RPBE), so that may be their error. At 50 °C that gas's vapour pressure is about 1e-21 Pa in rev-vdW-DF2, 1e-30 Pa in r²SCAN+rVV10, 1e-22 Pa in optB88-vdW and 1e2 Pa in RPBE.", "rev-vdW-DF2": 150.0, "r²SCAN+rVV10": 175.0, "optB88-vdW": 175.0, "RPBE": 0.0}, {"member": "Ir(hfac)(CO)2", "note": "At 250 °C, in most or all of the last cycles, rev-vdW-DF2 favours solid C after Ir(hfac)(CO)2, by 0.60 eV an atom; and IrO2 after O2, by 0.47 eV an atom. The model keeps such atoms on top, for another dose to remove, so a real film may be less pure, or that solid. The precursor's carbon has no sink in the model's main runs, so any that stays shuts the face, and limits the growth by assumption. A lack of deposition by the precursor alone, or a window's upper end, is therefore no sign that it's stable. In the other limit, if its carbon can also become graphite with no barrier, which may be too easy, the precursor alone still stops up to 650 °C in rev-vdW-DF2. Other residues, or fragments that don't reach bare C, can still shut the face, so that is no sign of stability either. That rate is an upper bound, and the pressure can be several powers of ten off, so any etching, onset or end of growth there is unsure. Such swings need the model's uniform layer, and may not be real. Up to 400 °C the film is etched as IrO3 in only some functionals (400 °C in rev-vdW-DF2; 50 to 400 °C in RPBE), so that may be their error. At 50 °C that gas's vapour pressure is about 1e-21 Pa in rev-vdW-DF2, 1e-30 Pa in r²SCAN+rVV10, 1e-22 Pa in optB88-vdW and 1e2 Pa in RPBE.", "rev-vdW-DF2": 300.0, "r²SCAN+rVV10": 350.0, "RPBE": 0.0}, {"member": "IrCp(CO)2", "note": "The precursor's own deposition leaves 200 K of rev-vdW-DF2's window if its carbon can also become graphite with no barrier. The model keeps such atoms on top, for another dose to remove, so a real film may be less pure, or that solid. As the precursor lands, a ligand already lets go of much of its hold on the metal, so its binding includes that, and its first barriers aren't those of the whole molecule. Whether a search finds such a form is partly chance, and can make similar precursors' binding differ by over 2 eV. The precursor's carbon has no sink in the model's main runs, so any that stays shuts the face, and limits the growth by assumption. A lack of deposition by the precursor alone, or a window's upper end, is therefore no sign that it's stable. In the other limit, if its carbon can also become graphite with no barrier, which may be too easy, the precursor alone first goes on depositing at 250 °C in rev-vdW-DF2. Only bare C atoms and chains become graphite, so any other fragments can jam the face, and delay that by over 100 K. That rate is an upper bound, and the pressure can be several powers of ten off, so any etching, onset or end of growth there is unsure. Up to 400 °C the film is etched as IrO3 in only some functionals (400 °C in rev-vdW-DF2; 50 to 400 °C in RPBE), so that may be their error. At 50 °C that gas's vapour pressure is about 1e-21 Pa in rev-vdW-DF2, 1e-30 Pa in r²SCAN+rVV10, 1e-22 Pa in optB88-vdW and 1e2 Pa in RPBE.", "rev-vdW-DF2": 350.0, "r²SCAN+rVV10": 350.0, "optB88-vdW": 375.0, "RPBE": 0.0}]}]}